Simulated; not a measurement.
{"material": "perovskite CaTiO₃ with 1 La for Ca and 1 Ga for Ti in 8 formula units, with its cations in a quasi-random order, stress-free", "wanted": "its energy against competing phases", "series": ["perovskite ATiO₃ with 1 La for A and 1 Ga for Ti in 8 formula units, with its cations in a quasi-random order, stress-free: A changes", "perovskite CaTiO₃ with 1 La for Ca and 1 M for Ti in 8 formula units, with its cations in a quasi-random order, stress-free: M changes", "perovskite CaTiO₃ with 1 La for Ca in 8 formula units, made neutral, with its cations in a quasi-random order, stress-free: what makes it neutral changes", "perovskite CaTiO₃ with n times 1 La for Ca and 1 Ga for Ti, with its cations in a quasi-random order, stress-free: the share changes"], "method": "Plane-wave PAW DFT in VASP 6.6.1 (a patched build, r10), at 0 K and without spin, in a neutral periodic cell, Ca₇LaTi₇GaO₂₄. It has a cutoff of 600 eV, mostly the GW potentials, a correction for Pulay stress, and 8 k-points, moved a quarter of a step off Γ. Its cations' order is the one in that cell whose pair correlations are nearest to a random alloy's. The learned potential PET-MAD searched for distortions from 34 shaken starts, and PBEsol relaxed its lowest 3 minima and went on from the lowest. Each functional relaxed the atoms and the lattice itself, and went on downhill wherever a vibration at Γ was unstable, alone or with a strain, whose stiffness was taken from the learned potential. So only distortions with this cell's period were tried. Each other phase has its own search and relaxations, in a cell and on a k-mesh of its own. HSE06's energies are for the r²SCAN+rVV10 structures, as PBEsol's on a fine k-mesh plus the hybrid's change from it on a coarse one.", "definitions": "A formula unit is that of the undoped host, CaTiO₃, with its share of any added or missing atoms. Energies have no zero-point or thermal part, and no surfaces. A cell's framework is the bonds of the cations on Ti's sites, up to 1.3 times each one's mean length. The cell counts as its phase while it keeps most of the ideal framework's bonds, gains few others, and keeps roughly its shape, so it may be tilted, distorted, or rebuilt around a dopant. Coordinations are Hoppe's effective ones. Other compounds of these elements, which weren't tried, may lie lower.", "known_errors": ["These energies have no check against measurements for such oxides.", "In four cases, finer k-meshes moved these energies by up to 1.5 meV per formula unit (6% of that difference), and HSE06's by up to 4 meV (1% of that one).", "A doped cell is one arrangement, and not an average over them. So the arrangement, and the cell's shape, can decide the sign of a change, and of a trend with the share.", "The learned potential slightly favours polar forms. Of the first 135 cells that were searched again from another seed, two ended lower, by 1 and 4 meV per formula unit. "], "a_formula_unit_could_split_into": {"perovskite CaTiO₃": 0.875, "perovskite LaGaO₃": 0.125}, "its energy over the compounds into which it could split, in meV per formula unit": {"r²SCAN+rVV10": 16.3, "PBEsol": 8.0, "LDA": 13.3, "HSE06": 6.5, "methods_agree_on_the_sign": "yes"}, "each_phase_in_r²SCAN+rVV10": {"perovskite": {"space_group": "P1", "a_b_c_A": [3.827, 3.825, 3.816], "volume_per_formula_unit_A3": 55.87, "mean_bond_A_and_coordination": {"Ca": [2.478, 7.7], "La": [2.533, 8.4], "Ti": [1.951, 5.9], "Ga": [1.979, 6.0]}, "framework's_bonds": {"ideal": 48, "lost": 0, "new": 0}, "largest_shift_from_an_ideal_site_A": 0.48, "HSE06_gap_eV": 3.95}, "perovskite CaTiO₃": {"space_group": "Pnma", "a_b_c_A": [3.813, 3.813, 3.802], "volume_per_formula_unit_A3": 55.25, "mean_bond_A_and_coordination": {"Ca": [2.462, 7.7], "Ti": [1.953, 6.0]}, "framework's_bonds": {"ideal": 24, "lost": 0, "new": 0}, "largest_shift_from_an_ideal_site_A": 0.44, "HSE06_gap_eV": 3.97}, "perovskite LaGaO₃": {"space_group": "Pnma", "a_b_c_A": [3.891, 3.891, 3.883], "volume_per_formula_unit_A3": 58.8, "mean_bond_A_and_coordination": {"La": [2.592, 8.6], "Ga": [1.977, 6.0]}, "framework's_bonds": {"ideal": 24, "lost": 0, "new": 0}, "largest_shift_from_an_ideal_site_A": 0.39, "HSE06_gap_eV": 5.5}}, "run_times": ["a search with the learned potential PET-MAD, 3 runs (20 to 40 atoms): 93 to 218 s each on 16 vCPUs (AMD EPYC).", "PBEsol relaxation in VASP, 4 runs (40 atoms): 358 to 554 s each on 32 vCPUs (AMD EPYC).", "PBEsol forces on displaced atoms in VASP, 13 runs (40 atoms): 1,062 to 2,560 s each on 32 vCPUs (AMD EPYC, Intel Xeon).", "r²SCAN+rVV10 relaxation in VASP (40 atoms): 1,739 s on 32 vCPUs (Intel Xeon).", "PBEsol permittivity and Born charges by perturbation theory in VASP, 2 runs (40 atoms): 2,564 to 2,647 s each on 32 vCPUs (AMD EPYC, Intel Xeon).", "r²SCAN+rVV10 forces on displaced atoms in VASP, 8 runs (40 atoms): 1,119 to 1,764 s each on 32 vCPUs (AMD EPYC, Intel Xeon).", "r²SCAN+rVV10 forces on a crystal that slides across the grid in VASP, 4 runs (20 to 40 atoms): 327 to 1,925 s each on 16 vCPUs (AMD EPYC, Intel Xeon).", "r²SCAN+rVV10 relaxation under constant forces in VASP, 5 runs (40 atoms): 999 to 2,072 s each on 32 vCPUs (AMD EPYC, Intel Xeon).", "r²SCAN+rVV10 levels on a fine mesh in VASP (40 atoms): 928 s on 32 vCPUs (AMD EPYC).", "PBEsol relaxation under constant forces in VASP, 2 runs (40 atoms): 625 to 719 s each on 32 vCPUs (AMD EPYC).", "PBEsol levels on a fine mesh in VASP, 2 runs (40 atoms): 317 to 412 s each on 32 vCPUs (AMD EPYC, Intel Xeon).", "LDA relaxation in VASP (40 atoms): 434 s on 32 vCPUs (AMD EPYC).", "LDA forces on displaced atoms in VASP, 4 runs (40 atoms): 591 to 1,335 s each on 32 vCPUs (AMD EPYC, Intel Xeon).", "LDA permittivity and Born charges by perturbation theory in VASP (40 atoms): 1,829 s on 32 vCPUs (Intel Xeon).", "LDA relaxation under constant forces in VASP, 2 runs (40 atoms): 476 to 552 s each on 32 vCPUs (AMD EPYC).", "LDA levels on a fine mesh in VASP (40 atoms): 348 s on 32 vCPUs (AMD EPYC).", "HSE06 single point in VASP, 3 runs (20 to 40 atoms): 429 to 742 s each on 32 vCPUs (AMD EPYC, Intel Xeon).", "dielectric-dependent hybrid single point in VASP (40 atoms): 722 s on 32 vCPUs (Intel Xeon).", "PBEsol relaxation in VASP, 5 runs (20 atoms): 103 to 456 s each on 16 vCPUs (AMD EPYC, Intel Xeon).", "PBEsol forces on displaced atoms in VASP, 4 runs (20 atoms): 582 to 747 s each on 16 vCPUs (AMD EPYC).", "r²SCAN+rVV10 relaxation in VASP, 2 runs (20 atoms): 630 to 1,291 s each on 16 vCPUs (AMD EPYC).", "PBEsol permittivity and Born charges by perturbation theory in VASP, 2 runs (20 atoms): 640 to 872 s each on 16 vCPUs (AMD EPYC).", "r²SCAN+rVV10 forces on displaced atoms in VASP, 6 runs (20 atoms): 498 to 1,835 s each on 16 vCPUs (AMD EPYC, Intel Xeon).", "LDA relaxation in VASP, 2 runs (20 atoms): 128 to 141 s each on 16 vCPUs (AMD EPYC).", "LDA forces on displaced atoms in VASP, 4 runs (20 atoms): 151 to 623 s each on 16 vCPUs (AMD EPYC, Intel Xeon).", "PBEsol levels on a fine mesh in VASP, 2 runs (20 atoms): 107 to 323 s each on 16 vCPUs (AMD EPYC, Intel Xeon)."]}